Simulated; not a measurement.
{"series": "O replaced by 2 F, on a rearranged form of amorphous Al₂O₃ with F", "what_changes": "the coverage", "about": "These values are gathered from the members' own records, and the series may have further members that aren't given here. A pair of members is compared in the methods that have both. The methods disagree on it if two put it in opposite orders, each by more than any stated margin, and it's otherwise too close to tell if one is within that margin. Signs are counted likewise. A percentage is null where the mean size is within the margin. Agreement between methods doesn't show that they're right.", "quantities": [{"quantity": "the mean energy of O(surface) + 2 HF(g) → 2 F(surface) + H₂O(g), in eV", "methods_and_checks": ["r²SCAN+rVV10, on the lowest structures that a search on learned potentials and DFT's relaxations found. A mean or a change counts from the starting surface. RPBE, rev-vdW-DF2 and HSE06 are single points on the r²SCAN+rVV10 structures and lattice, and of those only rev-vdW-DF2 has dispersion. The cell keeps the untreated lattice, so a modified layer can be strained. Energies have no zero-point, thermal or spin–orbit terms, and none is a barrier. These values haven't been checked against measurements. The starting surface is a rearranged form, which a search with nothing added found below the surface as it was first made."], "members": [{"member": "0.9 per nm²", "note": "Back bonds broken in the cell, besides those of the atoms that were exchanged: 0. Added atoms that lie beneath a neighbour: 1.", "r²SCAN+rVV10": -1.57, "RPBE": -1.23, "rev-vdW-DF2": -1.36, "HSE06": -1.43}, {"member": "1.8 per nm²", "note": "Back bonds broken in the cell, besides those of the atoms that were exchanged: 2. Added atoms that lie beneath a neighbour: 1. Atoms other than H, N, O, S and halogens that lie over 1.2 Å from the starting places that they best match: 2 Al (up to 2.1 Å; 1 lifted by over 1.5 Å, and at most 1.8). New bonds among the surface's own atoms: 2 Al–O.", "r²SCAN+rVV10": -1.64, "RPBE": -1.12, "rev-vdW-DF2": -1.38, "HSE06": -1.42}, {"member": "2.7 per nm²", "note": "Back bonds broken in the cell, besides those of the atoms that were exchanged: 0. Added atoms that lie beneath a neighbour: 2. Atoms other than H, N, O, S and halogens that lie over 1.2 Å from the starting places that they best match: 2 Al (up to 2.9 Å). New bonds among the surface's own atoms: 1 Al–O.", "r²SCAN+rVV10": -1.71, "RPBE": -1.18, "rev-vdW-DF2": -1.47, "HSE06": -1.47}, {"member": "3.6 per nm²", "note": "Back bonds broken in the cell, besides those of the atoms that were exchanged: 12 (2 of them to the starting surface's bridging OH, NHₓ or F). Added atoms that lie beneath a neighbour: 1. Atoms other than H, N, O, S and halogens that lie over 1.2 Å from the starting places that they best match: 7 Al (up to 3.0 Å; 1 lifted by over 1.5 Å, and at most 1.9). New bonds among the surface's own atoms: 10 Al–O and 1 Al–F. These changes count from the rearranged start. Of the back bonds of the surface as it was first made it breaks fewer (11), so some may only undo that rearrangement.", "r²SCAN+rVV10": -1.63, "RPBE": -0.93, "rev-vdW-DF2": -1.34, "HSE06": -1.32}, {"member": "5.4 per nm²", "note": "Back bonds broken in the cell, besides those of the atoms that were exchanged: 10 (1 of them to the starting surface's bridging OH, NHₓ or F). Added atoms that lie beneath a neighbour: 3. Atoms other than H, N, O, S and halogens that lie over 1.2 Å from the starting places that they best match: 6 Al (up to 2.4 Å; 2 lifted by over 1.5 Å, and at most 2.0). New bonds among the surface's own atoms: 7 Al–O and 1 Al–F. These changes count from the rearranged start. Of the back bonds of the surface as it was first made it breaks fewer (9), so some may only undo that rearrangement.", "r²SCAN+rVV10": -1.68, "RPBE": -1.1, "rev-vdW-DF2": -1.42, "HSE06": -1.4}], "agreement": {"margin": 0.03, "all methods": {"on_each_member's_sign": {"agree": 5, "disagree": 0}, "on_each_pair's_order": {"agree": 3, "disagree": 4, "too_close_to_tell": 3}}, "RPBE against r²SCAN+rVV10": {"on_each_member's_sign": {"agree": 5, "disagree": 0}, "on_each_pair's_order": {"agree": 3, "disagree": 4, "too_close_to_tell": 3}, "mean_difference": 0.534, "mean_absolute_difference_as_percent_of_the_mean_size": 32.4, "mean_absolute_difference_in_changes_between_members_as_percent_of_their_mean_size": 236.4}, "rev-vdW-DF2 against r²SCAN+rVV10": {"on_each_member's_sign": {"agree": 5, "disagree": 0}, "on_each_pair's_order": {"agree": 6, "disagree": 0, "too_close_to_tell": 4}, "mean_difference": 0.252, "mean_absolute_difference_as_percent_of_the_mean_size": 15.3, "mean_absolute_difference_in_changes_between_members_as_percent_of_their_mean_size": 54.5}, "HSE06 against r²SCAN+rVV10": {"on_each_member's_sign": {"agree": 5, "disagree": 0}, "on_each_pair's_order": {"agree": 4, "disagree": 1, "too_close_to_tell": 5}, "mean_difference": 0.238, "mean_absolute_difference_as_percent_of_the_mean_size": 14.5, "mean_absolute_difference_in_changes_between_members_as_percent_of_their_mean_size": 121.2}}}, {"quantity": "the rise of the vacuum level over the slab's inside, in eV", "methods_and_checks": ["r²SCAN+rVV10, on the lowest structures that a search on learned potentials and DFT's relaxations found. A mean or a change counts from the starting surface. RPBE, rev-vdW-DF2 and HSE06 are single points on the r²SCAN+rVV10 structures and lattice, and of those only rev-vdW-DF2 has dispersion. The cell keeps the untreated lattice, so a modified layer can be strained. Energies have no zero-point, thermal or spin–orbit terms, and none is a barrier. These values haven't been checked against measurements. The starting surface is a rearranged form, which a search with nothing added found below the surface as it was first made. A rebuilt layer's shift of levels depends on the structure that its search ended in, which all the methods share. In 76 such layers a second search moved it by a mean 22% (0.24 eV) in r²SCAN+rVV10, and by up to 2 eV, with a change of sign. It moved 78 plain overlayers' shifts by a mean 4%, and seven of those by 0.05 to 0.5 eV."], "members": [{"member": "0.9 per nm²", "r²SCAN+rVV10": -0.02, "RPBE": -0.02, "rev-vdW-DF2": -0.02, "HSE06": -0.02}, {"member": "1.8 per nm²", "r²SCAN+rVV10": 0.39, "RPBE": 0.38, "rev-vdW-DF2": 0.37, "HSE06": 0.4}, {"member": "2.7 per nm²", "r²SCAN+rVV10": 0.26, "RPBE": 0.25, "rev-vdW-DF2": 0.24, "HSE06": 0.27}, {"member": "3.6 per nm²", "r²SCAN+rVV10": -0.25, "RPBE": -0.24, "rev-vdW-DF2": -0.24, "HSE06": -0.23}, {"member": "5.4 per nm²", "r²SCAN+rVV10": -0.62, "RPBE": -0.59, "rev-vdW-DF2": -0.6, "HSE06": -0.6}], "agreement": {"margin": 0.03, "all methods": {"on_each_member's_sign": {"agree": 4, "disagree": 0, "too_close_to_tell": 1}, "on_each_pair's_order": {"agree": 10, "disagree": 0}}, "RPBE against r²SCAN+rVV10": {"on_each_member's_sign": {"agree": 4, "disagree": 0, "too_close_to_tell": 1}, "on_each_pair's_order": {"agree": 10, "disagree": 0}, "mean_difference": 0.004, "mean_absolute_difference_as_percent_of_the_mean_size": 3.9, "mean_absolute_difference_in_changes_between_members_as_percent_of_their_mean_size": 4.0}, "rev-vdW-DF2 against r²SCAN+rVV10": {"on_each_member's_sign": {"agree": 4, "disagree": 0, "too_close_to_tell": 1}, "on_each_pair's_order": {"agree": 10, "disagree": 0}, "mean_difference": -0.002, "mean_absolute_difference_as_percent_of_the_mean_size": 4.5, "mean_absolute_difference_in_changes_between_members_as_percent_of_their_mean_size": 4.3}, "HSE06 against r²SCAN+rVV10": {"on_each_member's_sign": {"agree": 4, "disagree": 0, "too_close_to_tell": 1}, "on_each_pair's_order": {"agree": 10, "disagree": 0}, "mean_difference": 0.012, "mean_absolute_difference_as_percent_of_the_mean_size": 3.9, "mean_absolute_difference_in_changes_between_members_as_percent_of_their_mean_size": 2.0}}}, {"quantity": "the energy to take off AlF₃(g), in eV", "methods_and_checks": ["r²SCAN+rVV10. Each value is one local removal from the lowest structure that a search found, with ligands from within 5 Å. What stays behind was only relaxed, so a value is an upper bound, and can jump by several eV between members with the atom that was within reach and how well its hole heals. All the methods share those structures, so their agreement doesn't make such a jump a trend in etching. None has been checked against a measurement. RPBE, rev-vdW-DF2 and HSE06 are single points on the r²SCAN+rVV10 structures and lattice, and of those only rev-vdW-DF2 has dispersion. The cell keeps the untreated lattice, so a modified layer can be strained. Energies have no zero-point, thermal or spin–orbit terms, and none is a barrier."], "members": [{"member": "0.9 per nm²", "note": "Bonds cut: 2 Al–O and 1 Al–F. It had 2 of its 3 ligands, and took 1 from other atoms.", "r²SCAN+rVV10": 4.04, "RPBE": 3.06, "rev-vdW-DF2": 3.71, "HSE06": 3.52}, {"member": "1.8 per nm²", "note": "Bonds cut: 2 Al–O and 2 Al–F. It had 2 of its 3 ligands, and took 1 from other atoms.", "r²SCAN+rVV10": 3.31, "RPBE": 1.74, "rev-vdW-DF2": 2.77, "HSE06": 2.62}, {"member": "2.7 per nm²", "note": "Bonds cut: 1 Al–O and 1 Al–F. It had 3 of its 3 ligands already.", "r²SCAN+rVV10": 2.98, "RPBE": 1.5, "rev-vdW-DF2": 2.49, "HSE06": 2.29}, {"member": "3.6 per nm²", "note": "Bonds cut: 2 Al–O and 3 Al–F. It had 2 of its 3 ligands, and took 1 from other atoms. With the rest in its lowest known form it would be 3.43 eV in r²SCAN+rVV10.", "r²SCAN+rVV10": 5.47, "RPBE": 3.49, "rev-vdW-DF2": 4.79, "HSE06": 4.61}, {"member": "5.4 per nm²", "note": "Bonds cut: 1 Al–O and 2 Al–F. It had 3 of its 3 ligands already.", "r²SCAN+rVV10": 4.03, "RPBE": 2.33, "rev-vdW-DF2": 3.43, "HSE06": 3.25}], "agreement": {"margin": 0.03, "all methods": {"on_each_member's_sign": {"agree": 5, "disagree": 0}, "on_each_pair's_order": {"agree": 9, "disagree": 0, "too_close_to_tell": 1}}, "RPBE against r²SCAN+rVV10": {"on_each_member's_sign": {"agree": 5, "disagree": 0}, "on_each_pair's_order": {"agree": 9, "disagree": 0, "too_close_to_tell": 1}, "mean_difference": -1.54, "mean_absolute_difference_as_percent_of_the_mean_size": 38.9, "mean_absolute_difference_in_changes_between_members_as_percent_of_their_mean_size": 38.9}, "rev-vdW-DF2 against r²SCAN+rVV10": {"on_each_member's_sign": {"agree": 5, "disagree": 0}, "on_each_pair's_order": {"agree": 9, "disagree": 0, "too_close_to_tell": 1}, "mean_difference": -0.528, "mean_absolute_difference_as_percent_of_the_mean_size": 13.3, "mean_absolute_difference_in_changes_between_members_as_percent_of_their_mean_size": 14.2}, "HSE06 against r²SCAN+rVV10": {"on_each_member's_sign": {"agree": 5, "disagree": 0}, "on_each_pair's_order": {"agree": 9, "disagree": 0, "too_close_to_tell": 1}, "mean_difference": -0.708, "mean_absolute_difference_as_percent_of_the_mean_size": 17.9, "mean_absolute_difference_in_changes_between_members_as_percent_of_their_mean_size": 13.5}}}]}